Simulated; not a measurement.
{"material": "Pm-3n Nb₃Pt(100) on Pnma Ba₃GeO(010)", "family": "metals on semiconductors and insulators", "design": {"substrate": "Ba3GeO", "film": "Nb3Pt", "fit": 1}, "method": "One abrupt interface between two stoichiometric slabs in vacuum, at 0 K, with the film strained to the substrate. Indices are on the axes of each space group's standard setting. Each crystal was relaxed beforehand in r²SCAN+rVV10 in VASP. The learned potential PET-MAD ranked its faces and endings, and with D3 chose the arrangement, and but for magnetic metals and some other magnets set the film's thinning and inner displacements and each slab's far face, which DFT holds as they are. r²SCAN+rVV10 in our DFT code (PAW, 480 eV, dipole correction) relaxed up to 6 Å on each side of the interface, and the same atoms of each slab alone, for up to three pairs of endings. The values are those of the pair with the highest work of separation less the cost of its two cuts, which is the potential's less what the bare slabs gain in DFT. Band edges are those of the unstrained bulk crystals in HSE06, plus any spin–orbit shift from r²SCAN in VASP, lined up by the atoms' potentials in each slab's middle, and followed to the interface along any field there.", "check_against_measurements": {"summary": "The barriers were compared with published measurements on 249 pairs, whatever face was measured and with a pair's two barriers related by its measured gap, and were 0.45 eV off for electrons and 0.53 for holes (root mean square), with the largest misses on wide gaps. Their differences between two substrates under one metal beat predicting none, though for electrons only narrowly without the gaps of over 5 eV, but those between two metals on one substrate didn't: they were 0.44 eV off against 0.38, though 70% of those measured at 0.2 eV or more had the right sign. The works were compared with those of 62 pairs, mostly from liquid drops on ceramics or glass and then raised by 28% (the median by which the solid metals' calculated surface energies exceed their liquids' measured surface tensions), and were 0.76 J/m² too high on average, most of all on nitrides, SiC and diamond, and their differences were worse than predicting none (1.04 against 0.54 J/m²). The dipole is unchecked. Where two metals' barriers were calculated to differ by 0.65 eV or more, the measured difference was typically a third of that, so a ranking of metals is the calculation's, and may not hold in real contacts. The 25 electron barriers that were calculated at 0.6 eV or less, with 1.5 eV or more for holes, were 0.5 eV too low on average. About a fifth of the library was added after this comparison: most of its magnets, ordered alloys and semimetals, every crystal of over 24 atoms, and those with Pr, Nd or a noble gas. Eleven electron barriers with those metals, seven of them Cr's, were then 0.77 eV off, or 0.43 without Cr on BN, which was 2.2 eV too low. Three more were stopped unfinished.", "properties": {"electron barrier": {"bar": "missed, with an error in a change of substrate of 0.63 eV, against a bar of 0.40 and 1.31 for predicting no change", "least_change_taken_as_resolved": "0.65 eV"}, "hole barrier": {"bar": "missed, with an error in a change of substrate of 0.80 eV, against a bar of 0.40 and 1.71 for predicting no change", "least_change_taken_as_resolved": "0.8 eV"}}, "failed": {"a barrier's change between two metals on one substrate": "an error of 0.44 eV, against a bar of 0.40 and 0.38 for predicting no change", "work of separation": "an error in a change of 1.04 J/m², against a bar of 0.45 and 0.54 for predicting no change"}}, "known_limit": "Against measurements of liquid metals on crystals with a gap, this method's works of separation did worse than predicting no change. They are those of ideal, clean faces, and can be many times the measured ones, above all on diamond, SiC and nitrides.", "warnings": ["Nothing tests how far the two crystals would react in time, or whether this interface could be grown. Other faces, endings or oxygen contents can give very different values."], "caution": "Some of these results are doubtful; see the notes after them.", "substrate": {"formula": "Ba3GeO", "space_group": "Pnma", "lattice_lengths_A": [7.586, 10.701, 7.507], "face": "(010)", "cells_in_the_ending": 1, "outer_planes_before_relaxing": "O, Ba₂ at 0.4 Å, Ba₂Ge₂ at 2.7 Å (the cut goes through a plane of O₂, and leaves it partly filled, with O)", "on_the_relaxed_bare_face": "each element's outermost atom lies at a depth of 0.0 Å for O, 0.1 Å for Ba and 2.3 Å for Ge", "hse06_gap_eV": 0.58, "r2scan_rvv10_gap_without_spin_orbit_coupling_eV": 0.47, "spin_orbit_coupling_included": true, "bare_ionisation_energy_eV": 1.96, "bare_electron_affinity_eV": 1.38}, "film": {"formula": "Nb3Pt", "space_group": "Pm-3n", "lattice_lengths_A": [5.159, 5.159, 5.159], "face": "(100)", "cells_in_the_ending": 1, "outer_planes_before_relaxing": "Nb₂Pt, Nb at 1.3 Å, Nb₂Pt at 2.6 Å", "on_the_relaxed_bare_face": "each element's outermost atom lies at a depth of 0.0 Å for Nb and 0.1 Å for Pt", "note": "The lattice lengths are the unstrained crystal's, and the bare levels the strained film's.", "bare_work_function_eV": 4.37}, "fit": "2 cells of Nb₃Pt(100) on 1 of Ba₃GeO(010), with [01-1] along [001], in 57.0 Å² and 90 atoms; the film is strained by +4.0% and +2.9% in the plane and −2.2% along its normal", "values": {"electron_barrier_eV": 0.6, "hole_barrier_eV": -0.02, "work_of_separation_J_per_m2": 2.01, "shortest_distance_across_A": 2.01, "interface_dipole_eV": 2.39}, "standard_errors": {"electron_barrier_eV": 0.2, "hole_barrier_eV": 0.2, "interface_dipole_eV": 0.2}, "definitions": {"electron_barrier_eV": "The substrate's conduction edge less the Fermi level.", "hole_barrier_eV": "The Fermi level less the substrate's valence edge.", "work_of_separation_J_per_m2": "The energy to part the interface into two relaxed slabs, with the film still strained.", "shortest_distance_across_A": "The shortest distance between an atom of the substrate and one of the film.", "interface_dipole_eV": "How far joining raises the film's levels against the substrate's, from where a common vacuum level puts them.", "standard_errors": "Rough allowances for tied endings, a field in a slab, charge in r²SCAN's bands or a semimetal's gap on the k-mesh. They aren't statistical, and leave out the method's own error."}, "search": ["the learned potential PET-MAD, with D3's dispersion, relaxed 32 placings of 2 pairs of endings, and has a work of separation of 1.92 J/m² for this one", "Ba₃GeO ends, before relaxing and in one cell of its face, in O, Ba₂ at 0.4 Å, Ba₂Ge₂ at 2.7 Å (the cut goes through a plane of O₂, and leaves it partly filled, with O)", "Nb₃Pt ends, before relaxing and in one cell of its face, in Nb₂Pt, Nb at 1.3 Å, Nb₂Pt at 2.6 Å"], "other_endings": ["in the same DFT with Nb₃Pt ending in Nb, Nb₂Pt at 1.3 Å, Nb at 2.6 Å, which ranks 0.48 J/m² behind: electron barrier 0.29 eV, hole barrier 0.29 eV, dipole +2.24 eV and work of separation 1.64 J/m², with a bare work function of 3.91 eV for Nb₃Pt and Nb–O nearest across (its joined cell's furthest atom, of Nb, moved 0.94 Å)"], "bonding": "shortest distance across 2.01 Å (Nb–O, the film's atom first); contacts within 1.17 times their covalent radii and 0.7 Å of both atoms' shortest: Nb–O 3.5 per nm² at 2.01–2.21 Å, Pt–Ba 7.0 per nm² at 3.32–3.80 Å, Nb–Ba 10.5 per nm² at 3.39–3.91 Å", "structure": {"cell_A": [[7.507, 0.0, 0.0], [0.0, 7.586, 0.0], [0.0, 0.0, 53.76]], "symbols": "O Ba Ba Ba Ba Ge Ge Ba Ba O O Ba Ba Ba Ba Ge Ge Ba Ba O O Ba Ba Ba Ba Ge Ge Ba Ba O O Ba Ba Ba Ba Ge Ge Ba Ba O O Ba Ba Ba Ba Ge Ge Ba Ba O Nb Nb Nb Pt Nb Nb Nb Pt Nb Nb Nb Pt Nb Nb Nb Pt Nb Nb Nb Pt Nb Nb Nb Pt Nb Nb Nb Pt Nb Nb Nb Pt Nb Nb Nb Pt Nb Nb Nb Pt", "substrate_atoms": 50, "positions_from_the_learned_potential_A": [[4.15, 3.68, 7.22], [5.69, 5.38, 7.39], [5.2, 1.67, 7.28], [0.66, 0.15, 9.54], [2.91, 3.92, 9.36], [7.21, 3.42, 9.52], [3.86, 7.31, 9.62], [5.33, 1.65, 11.77], [5.84, 5.4, 11.75], [0.06, 7.57, 12.1], [3.68, 3.78, 12.2], [2.14, 5.96, 12.59], [1.61, 2.16, 12.59], [6.97, 7.48, 14.87], [4.3, 3.69, 14.87], [0.07, 4.03, 14.87], [3.68, 0.24, 14.87], [1.61, 2.16, 17.14], [2.14, 5.96, 17.14], [3.75, 3.79, 17.54], [0.0, 0.0, 17.54], [5.9, 5.42, 17.94], [5.36, 1.63, 17.94], [0.54, 0.11, 20.22], [3.21, 3.9, 20.22], [7.44, 3.56, 20.22], [3.82, 7.35, 20.22], [5.36, 1.63, 22.49], [5.9, 5.42, 22.49], [0.0, 0.0, 22.89], [3.75, 3.79, 22.89], [2.14, 5.96, 23.29], [1.61, 2.16, 23.29], [6.97, 7.48, 25.57], [4.3, 3.69, 25.57], [0.07, 4.03, 25.57], [3.68, 0.24, 25.57], [1.61, 2.16, 27.84], [2.14, 5.96, 27.84], [3.79, 3.82, 28.23], [0.0, 0.03, 28.21], [5.9, 5.52, 28.57], [5.36, 1.67, 28.57], [0.54, 0.35, 31.14], [3.51, 4.01, 31.11], [7.48, 3.52, 30.46], [3.63, 7.35, 30.49], [4.5, 0.99, 33.27], [0.57, 4.67, 33.32], [2.85, 3.17, 33.73], [0.98, 5.09, 46.54], [5.67, 6.03, 45.37], [0.03, 0.32, 45.38], [6.6, 3.18, 45.48], [0.97, 5.07, 44.19], [5.66, 4.12, 42.96], [3.79, 6.01, 42.97], [6.6, 6.97, 42.93], [0.98, 5.07, 41.66], [5.67, 6.01, 40.42], [0.04, 0.34, 40.42], [6.6, 3.17, 40.42], [0.97, 5.06, 39.12], [5.66, 4.11, 37.93], [3.77, 6.0, 37.91], [6.62, 6.99, 38.0], [0.93, 5.0, 36.56], [5.63, 6.02, 35.65], [0.03, 0.31, 35.5], [6.47, 3.03, 35.56], [4.73, 1.29, 46.54], [1.91, 2.24, 45.37], [3.79, 4.11, 45.38], [2.85, 6.97, 45.48], [4.72, 1.28, 44.19], [1.91, 0.33, 42.96], [0.03, 2.22, 42.97], [2.85, 3.18, 42.93], [4.73, 1.28, 41.66], [1.91, 2.22, 40.42], [3.79, 4.13, 40.42], [2.85, 6.96, 40.42], [4.71, 1.27, 39.12], [1.92, 0.34, 37.92], [0.06, 2.23, 37.94], [2.86, 3.19, 37.91], [4.65, 1.22, 36.57], [1.9, 2.19, 35.44], [3.72, 4.05, 35.35], [2.71, 6.84, 35.51]], "relaxed_positions_A": [[4.15, 3.68, 7.22], [5.69, 5.38, 7.39], [5.2, 1.67, 7.28], [0.66, 0.15, 9.54], [2.91, 3.92, 9.36], [7.21, 3.42, 9.52], [3.86, 7.31, 9.62], [5.33, 1.65, 11.77], [5.84, 5.4, 11.75], [0.06, 7.57, 12.1], [3.68, 3.78, 12.2], [2.14, 5.96, 12.59], [1.61, 2.16, 12.59], [6.97, 7.48, 14.87], [4.3, 3.69, 14.87], [0.07, 4.03, 14.87], [3.68, 0.24, 14.87], [1.61, 2.16, 17.14], [2.14, 5.96, 17.14], [3.75, 3.79, 17.54], [0.0, 0.0, 17.54], [5.9, 5.42, 17.94], [5.36, 1.63, 17.94], [0.54, 0.11, 20.22], [3.21, 3.9, 20.22], [7.44, 3.56, 20.22], [3.82, 7.35, 20.22], [5.36, 1.63, 22.49], [5.9, 5.42, 22.49], [0.0, 0.0, 22.89], [3.75, 3.79, 22.89], [2.14, 5.96, 23.29], [1.61, 2.16, 23.29], [6.97, 7.48, 25.57], [4.3, 3.69, 25.57], [0.07, 4.03, 25.57], [3.68, 0.24, 25.57], [1.61, 2.16, 27.84], [2.14, 5.96, 27.84], [3.79, 3.87, 28.28], [0.01, 0.09, 28.26], [5.85, 5.62, 28.53], [5.4, 1.79, 28.49], [0.42, 0.3, 30.97], [3.55, 4.01, 31.01], [7.58, 3.69, 30.39], [3.67, 7.46, 30.42], [4.43, 0.97, 33.31], [0.62, 4.62, 33.34], [2.8, 3.08, 33.85], [0.87, 4.93, 46.66], [5.56, 5.88, 45.5], [-0.08, 0.17, 45.5], [6.49, 3.03, 45.61], [0.86, 4.92, 44.32], [5.55, 3.97, 43.09], [3.68, 5.86, 43.09], [6.5, 6.82, 43.06], [0.87, 4.92, 41.79], [5.56, 5.86, 40.55], [-0.07, 0.19, 40.55], [6.49, 3.02, 40.55], [0.87, 4.91, 39.24], [5.54, 3.97, 38.05], [3.68, 5.84, 38.05], [6.51, 6.83, 38.05], [0.88, 4.88, 36.71], [5.56, 5.88, 35.68], [-0.08, 0.16, 35.6], [6.45, 2.98, 35.68], [4.62, 1.14, 46.66], [1.8, 2.09, 45.5], [3.68, 3.96, 45.5], [2.74, 6.82, 45.61], [4.61, 1.12, 44.32], [1.8, 0.18, 43.09], [-0.08, 2.07, 43.09], [2.74, 3.02, 43.06], [4.62, 1.13, 41.79], [1.8, 2.07, 40.55], [3.68, 3.98, 40.55], [2.74, 6.81, 40.55], [4.61, 1.13, 39.24], [1.8, 0.19, 38.05], [-0.05, 2.06, 38.05], [2.75, 3.02, 38.02], [4.59, 1.14, 36.71], [1.79, 2.06, 35.53], [3.65, 3.93, 35.46], [2.7, 6.78, 35.67]], "largest_force_eV_per_A": 0.032}, "notes_on_the_results": {"warnings": ["Ba₃GeO's bare levels, and so the dipole, are those of its partly filled plane, and may be far from a real surface's. So may the line-up, where the crystals hardly bond.", "The Fermi level has reached r²SCAN's own valence band, whose carriers hold it back, so the barriers are less sure. The edges are read just behind the relaxed atoms.", "A negative barrier's size isn't reliable, since the edges were corrected after the charge had settled, and the k-mesh misses the band's extremum. It means that there is little or no barrier, and that the other is about the gap.", "The joined cell has rearranged, moving an atom of Ba in Ba₃GeO by 2.4 Å, and another search could end elsewhere."]}, "run_times": ["structure search with the learned potential PET-MAD and D3 (90 atoms): 142 s on 16 vCPUs (Intel Xeon).", "r²SCAN+rVV10 potentials and edges of a bulk crystal in our DFT code (20 atoms): 20 s on 16 vCPUs (Intel Xeon).", "HSE06 band edges of a bulk crystal in our DFT code (20 atoms): 7 s on 60 vCPUs (AMD EPYC).", "r²SCAN+rVV10 relaxation of a slab in our DFT code, 5 runs (40 to 90 atoms): 58 to 723 s each on 16 vCPUs (AMD EPYC, Intel Xeon).", "r²SCAN+rVV10 single point of a slab in our DFT code, 3 runs (40 to 90 atoms): 55 to 318 s each on 16 vCPUs (Intel Xeon).", "r²SCAN+rVV10 single point of a slab in our DFT code, 2 runs (50 to 90 atoms): 284 to 1,354 s each on 16 vCPUs (AMD EPYC, Intel Xeon)."]}